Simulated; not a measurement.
{"material": "amorphous Sr₅₀Si₄₂Mg₈ oxide", "family": "silicate, aluminate and oxynitride glasses", "design": {"Al": 0, "Mg": 8, "Sr": 50, "La": 0, "Y": 0, "Sc": 0, "Ta": 0, "Ti": 0, "nitrogen": 0}, "nominal_atomic_percent": {"Sr": 20.66, "Si": 17.36, "Mg": 3.31, "O": 58.68}, "method": "One small cell of this glass, which a learned potential quenched from the melt. r²SCAN in the DFT code relaxed the atoms without spin, in a cell whose volume the potential had set, and HSE06 was run on the result. A gap lies between a cell's highest filled and lowest empty levels at Γ, so tail and defect states count. The formation energy is from the elements' crystals and O₂ and N₂ molecules, with no correction. The quench is many orders of magnitude faster than any real melt's, and the glass has no hydrogen or pores, so a deposited film may be denser or lighter. This composition may crystallise or unmix when it is really melted.", "check_against_measurements": "None of these values has been checked against measurements.", "atoms_in_the_cell": {"Mg": 3, "O": 48, "Si": 14, "Sr": 17}, "shows_crystalline_order": false, "formation_energy_ev_per_atom": -3.159, "r2scan_gap_ev": 4.08, "hse06_gap_ev": 5.109, "relaxation": {"converged": true, "steps": 6, "energy_change_ev": -0.121, "largest_force_left_ev_per_angstrom": 0.033}, "structure_from_the_learned_potential": {"cubic_cell_side_angstrom": 10.739, "positions_angstrom": {"Mg": [[7.731, 0.635, 7.452], [6.425, 8.619, 2.738], [5.415, 0.392, 1.644]], "O": [[3.312, 3.48, 8.127], [4.068, 3.481, 2.688], [6.704, 7.332, 7.367], [7.828, 7.285, 2.419], [1.376, 6.279, 6.174], [4.6, 8.323, 2.073], [9.555, 5.236, 2.419], [7.172, 0.6, 5.54], [9.236, 8.331, 7.037], [6.625, 2.039, 8.331], [8.073, 1.969, 2.738], [7.424, 3.59, 6.184], [0.666, 6.713, 3.564], [5.716, 4.502, 7.872], [9.375, 0.559, 0.867], [8.074, 4.23, 8.778], [2.501, 7.998, 0.586], [4.903, 7.893, 10.169], [8.369, 7.366, 9.326], [0.219, 3.459, 7.588], [0.464, 9.104, 10.002], [1.042, 6.533, 9.462], [7.46, 5.014, 0.93], [1.448, 0.185, 2.738], [5.242, 0.215, 3.628], [3.803, 6.027, 7.258], [6.543, 8.843, 4.66], [9.559, 1.104, 7.968], [7.179, 4.948, 3.603], [9.709, 5.794, 5.381], [7.244, 10.224, 1.863], [1.356, 5.045, 1.603], [5.529, 2.171, 0.767], [0.617, 9.687, 4.963], [4.733, 10.345, 6.084], [1.414, 1.155, 8.323], [4.092, 10.273, 0.314], [4.315, 4.676, 0.335], [3.611, 6.982, 4.795], [1.005, 4.256, 4.508], [0.02, 7.291, 1.077], [2.95, 2.425, 0.514], [7.315, 9.693, 8.411], [9.508, 10.446, 3.325], [10.712, 2.571, 10.054], [0.278, 1.625, 4.544], [4.28, 3.906, 5.695], [2.706, 8.427, 6.858]], "Si": [[0.297, 0.136, 3.907], [2.867, 6.959, 6.245], [0.497, 5.713, 4.914], [5.979, 10.371, 5.03], [7.071, 3.504, 7.747], [4.224, 4.413, 7.21], [7.922, 8.223, 8.0], [0.016, 2.089, 8.479], [0.205, 6.029, 2.111], [1.062, 7.708, 10.538], [4.3, 3.231, 1.082], [4.05, 8.649, 0.549], [8.517, 0.509, 2.239], [7.902, 5.635, 2.328]], "Sr": [[1.881, 4.298, 9.932], [6.289, 5.926, 9.837], [3.526, 5.994, 2.445], [8.297, 2.843, 0.104], [4.88, 8.796, 7.931], [0.556, 9.649, 7.496], [1.695, 2.806, 2.698], [1.125, 0.498, 0.255], [9.868, 5.742, 7.933], [5.935, 2.699, 4.183], [8.859, 8.888, 0.29], [6.108, 6.086, 5.471], [9.185, 8.25, 4.634], [4.352, 1.548, 9.287], [1.931, 2.611, 6.193], [3.118, 9.453, 4.304], [9.2, 3.385, 4.584]]}}, "structure_relaxed_by_dft": {"cubic_cell_side_angstrom": 10.739, "positions_angstrom": {"Mg": [[7.739, 0.631, 7.46], [6.452, 8.611, 2.715], [5.402, 0.395, 1.661]], "O": [[3.299, 3.444, 8.113], [4.022, 3.423, 2.691], [6.738, 7.323, 7.356], [7.834, 7.28, 2.343], [1.381, 6.245, 6.155], [4.603, 8.323, 2.095], [9.581, 5.259, 2.424], [7.113, 0.656, 5.561], [9.23, 8.381, 7.045], [6.622, 2.056, 8.323], [8.075, 1.969, 2.76], [7.377, 3.639, 6.189], [0.685, 6.722, 3.578], [5.688, 4.51, 7.916], [9.387, 0.576, 0.88], [8.075, 4.243, 8.764], [2.533, 7.986, 0.565], [4.957, 7.905, 10.199], [8.392, 7.391, 9.329], [0.181, 3.443, 7.544], [0.485, 9.117, 10.004], [1.043, 6.535, 9.483], [7.494, 4.967, 0.919], [1.413, 0.193, 2.712], [5.22, 0.264, 3.633], [3.764, 6.016, 7.299], [6.593, 8.899, 4.615], [9.557, 1.102, 8.0], [7.181, 4.977, 3.579], [9.691, 5.827, 5.389], [7.24, 10.243, 1.861], [1.387, 5.069, 1.605], [5.508, 2.161, 0.765], [0.632, 9.713, 4.968], [4.725, 10.266, 6.052], [1.417, 1.166, 8.302], [4.088, 10.268, 0.331], [4.328, 4.643, 0.362], [3.651, 6.948, 4.82], [0.94, 4.243, 4.495], [0.045, 7.315, 1.092], [2.919, 2.411, 0.499], [7.282, 9.69, 8.4], [9.496, 10.433, 3.33], [10.716, 2.595, 10.03], [0.262, 1.621, 4.526], [4.298, 3.935, 5.707], [2.683, 8.404, 6.838]], "Si": [[0.289, 0.133, 3.894], [2.864, 6.931, 6.243], [0.477, 5.715, 4.907], [5.972, 10.391, 5.014], [7.047, 3.528, 7.757], [4.212, 4.413, 7.233], [7.926, 8.238, 8.012], [0.019, 2.094, 8.466], [0.231, 6.051, 2.12], [1.079, 7.718, 10.545], [4.268, 3.195, 1.088], [4.075, 8.645, 0.563], [8.52, 0.516, 2.246], [7.926, 5.63, 2.296]], "Sr": [[1.906, 4.323, 9.93], [6.33, 5.927, 9.855], [3.586, 5.948, 2.459], [8.265, 2.785, 0.05], [4.885, 8.749, 7.92], [0.538, 9.676, 7.492], [1.615, 2.801, 2.674], [1.124, 0.513, 0.227], [9.877, 5.755, 7.953], [5.96, 2.703, 4.181], [8.856, 8.887, 0.317], [6.165, 6.008, 5.507], [9.162, 8.281, 4.66], [4.363, 1.531, 9.277], [1.924, 2.636, 6.178], [3.121, 9.403, 4.293], [9.208, 3.357, 4.666]]}}, "run_times": ["a learned potential's quench at 7 K/ps in LAMMPS, 4 melts to a run, 4 runs (399 to 402 atoms): 3,245 to 3,297 s each on 4 vCPUs (AMD EPYC).", "a learned potential's quench of 6 small cells in LAMMPS (82 atoms): 235 s on 4 vCPUs (AMD EPYC).", "r²SCAN relaxation, 6 runs (80 to 82 atoms): 35 to 110 s each on 16 vCPUs (AMD EPYC).", "r²SCAN single point, 6 runs (80 to 82 atoms): 7 to 12 s each on 16 vCPUs (AMD EPYC).", "HSE06 single point, 6 runs (80 to 82 atoms): 15 to 48 s each on 16 vCPUs (AMD EPYC, Intel Xeon)."]}